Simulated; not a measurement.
{"formula": "Fr2AgBr4", "space_group": "I4/mmm", "property": "orbital make-up of the electronic states", "method": {"name": "r²SCAN+rVV10, with Löwdin's projections of the states", "program": "our DFT code", "known_error": "In our tests on 61 crystals, our DFT code and VASP agreed within 0.05 eV on a centre and 1 point on a share nine times in ten, but another choice of orbitals often changes a share by 10 to 60% of itself, and typically moves a centre by 0.1 eV, or by 0.3 for an early metal's d and 0.7 for a metal's p."}, "notes": ["Our DFT code projects the states on free atoms' orbitals, made orthogonal by Löwdin's method, and our own script averages over energy, so counts and shares are approximate.", "A shell's centre is the mean energy of the middle 80% of its filled states, over all its element's atoms, and its marks are the means around their 10% and 90% points. Its count includes its share of the bonds, so a formally empty shell has one too.", "Energies are from the Fermi level, and states are counted down to −12 eV, or −17 for Br 4p. A shell may have gaps between its marks, so its centre is a mean and needn't be a level. Weight in a distant band can pull a mark far out, and the centre too.", "Densities of states are of both spins, and are converged to about 5%, except beside narrow peaks and in dips. Those at the Fermi level are averaged over about 0.1 eV, so beside a steep edge they take in its tail.", "The empty d shell of Fr isn't projected on, though those of Ca, Sr and Ba are. So the other atoms' figures take in part of that weight, and can read up to about a fifth higher than they would beside one of those three.", "The rest of the states lies in shells that aren't named, such as most elements' outer s, or in no orbital, as between the atoms. Most metals' empty p shells aren't projected on, so their neighbours' counts and shares take in part of that weight.", "These states are calculated without spin–orbit coupling, which would split Br 4p.", "The remaining notes are on the crystal's structure and ground state.", "Rough estimates, from structures that learned potentials relaxed, put some other structures of this formula higher, and DFT didn't calculate them.", "Nearly all the compounds of Fr from which the hull is built are copies of like elements' compounds, so a missing competing phase is likelier than usual."], "caution": "The crystal's structure or ground state is in some doubt; see the notes after the results.", "values": {"filled_shells": {"Ag 4d": {"electrons_per_atom": 9.6, "centre_eV": -3.56, "lower_mark_eV": -4.5, "upper_mark_eV": -1.5}, "Br 4p": {"electrons_per_atom": 5.6, "centre_eV": -1.74, "lower_mark_eV": -4.0, "upper_mark_eV": -0.8}}, "states_at_the_fermi_level_per_eV_per_atom": 0.45, "mean_states_per_eV_per_atom_in_ranges_from_the_fermi_level": {"−1.5 to 0 eV": 1.22, "−0.3 to 0 eV": 0.39, "0 to 0.3 eV": 0.36, "0 to 1.5 eV": 0.096}, "shares_at_the_fermi_level_percent": {"Br 4p": 71, "Ag 4d": 26, "the rest": 3}, "states_at_the_fermi_level_per_eV_per_atom_of_its_element": {"Ag 4d": 0.81, "Br 4p": 0.56}}, "structure": {"cell": {"a": 5.395, "c": 17.947}, "sites": [["Fr", "4e", 0, 0, 0.357], ["Ag", "2a", 0, 0, 0], ["Br", "4c", 0, 0.5, 0], ["Br", "4e", 0, 0, 0.1529]], "relaxed_in": "r²SCAN+rVV10", "starting_structure": "a guess, made by putting other elements into another crystal's structure, with its cell estimated from like compounds, by learned potentials and a fit to DFT's volumes"}, "ground_state": {"method": "r²SCAN+rVV10", "program": "our DFT code", "energy_above_hull_meV_per_atom": 28, "magnetic_order": "none"}, "notes_on_the_results": {"notes": ["Within 1.5 eV of the Fermi level the density of states, per eV and atom and averaged over about 0.1 eV, is highest (3.45) at −1.45 eV. It stays above half of that from −1.73 to −0.93 eV, which reaches beyond those 1.5 eV. Within 1.5 eV of the Fermi level it is lowest (0.000) at the upper end of that range.", "The remaining notes are on the crystal's structure and ground state.", "By the formula's charges, there are holes on its Ag or its anions, which r²SCAN+rVV10 may spread too far. So the real crystal may have moments or a gap, as most other salts with such holes do in our calculations."]}, "run_times": {"this_property": ["Our DFT code, r²SCAN+rVV10 single point with density of states (7 atoms, 7×7×7 k-mesh, 13×13×13 k-mesh for the density of states): 29 s on 16 vCPUs (Intel Xeon)."]}}